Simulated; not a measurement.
{"formula": "Mg4IrPd3", "space_group": "P4/mmm", "property": "plasma frequency and Fermi velocity", "method": {"name": "r²SCAN", "program": "The DFT code and BoltzTraP2 26.3.1", "known_error": "In our tests on 28 metals, its plasma frequencies missed the measured ones by 13% in the median and were mostly too high, most of all in the magnets Fe and FeSn, at 1.7 and 2.6 times the measured."}, "notes": ["BoltzTraP2 interpolated the bands from 396 irreducible k-points. The sums over the Fermi surface are at 300 K, without spin–orbit coupling. The plasma frequency is Drude's, unscreened. All electrons are taken to have one mean free path λ, which isn't calculated. Correlations that make electrons heavier are left out."], "caution": "The crystal's structure or ground state is in some doubt; see the notes after the results.", "structure": {"cell": {"a": 4.432, "c": 6.246}, "sites": [["Mg", "4i", 0, 0.5, 0.2449], ["Ir", "1a", 0, 0, 0], ["Pd", "1b", 0, 0, 0.5], ["Pd", "1c", 0.5, 0.5, 0], ["Pd", "1d", 0.5, 0.5, 0.5]], "relaxed_in": "r²SCAN", "starting_structure": "a guess, made by putting other elements into another crystal's structure, and relaxing or resizing it with learned potentials"}, "values": {"plasma_frequency_eV": 5.66, "rms_fermi_velocity_1e5_m_per_s": 8.59, "resistivity_times_mean_free_path_1e-16_ohm_m2": 14.7, "lowest_plasma_frequency_eV": 5.13, "highest_plasma_frequency_eV": 5.91, "resistivity_times_mean_free_path_along_best_axis_1e-16_ohm_m2": 13.4, "resistivity_times_mean_free_path_along_worst_axis_1e-16_ohm_m2": 18.0}, "ground_state": {"method": "r²SCAN", "program": "dft", "energy_above_hull_meV_per_atom": 0, "magnetic_order": "none"}, "notes_on_the_results": {"notes": ["The plasma frequency is 5.91 eV in the ab plane and 5.13 along c, with a root mean square of 5.66. On their own k-mesh, these sums have 0.25 states per eV and atom at the Fermi level.", "The resistivity times λ is 13.4 × 10⁻¹⁶ Ω m² in the ab plane and 18.0 along c, with a harmonic mean of 14.7.", "The remaining notes are on the crystal's structure and ground state.", "Learned potentials relaxed some other structures of this formula and put them higher, and DFT didn't calculate them, so one may still be lower."]}, "run_times": {"this_property": ["r²SCAN single point with band energies, 2 runs (8 atoms, 392 k-points): 14 s (bands at 72 k-points) and 18 s (bands at 168 k-points) on 4 vCPUs (AMD EPYC).", "r²SCAN single point with band energies, 3 runs (8 atoms, 392 k-points): from 9 s to 9 s (both of those: bands at 320 k-points) on 16 vCPUs (AMD EPYC), summing to 27 s.", "BoltzTraP2, band interpolation and Boltzmann transport, 3 runs (8 atoms, 6 bands): from 7 s (72 irreducible k-points) to 9 s (396 irreducible k-points) on 4 vCPUs (AMD EPYC), summing to 24 s.", "Together these used 11 vCPU-minutes."]}}